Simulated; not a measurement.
{"series": "F at the Σ5 (210)[001] symmetric tilt boundary of fcc metals", "what_changes": "the host", "about": "These values are gathered from the members' own records, and the series may have further members that aren't given here. A pair of members is compared in the methods that have both. The methods disagree on it if two put it in opposite orders, each by more than any stated margin, and it's otherwise too close to tell if one is within that margin. Signs are counted likewise. A percentage is null where the mean size is within the margin. Agreement between methods doesn't show that they're right.", "quantities": [{"quantity": "segregation energy, in eV: the guest's lowest form at the boundary less its lowest in the bulk, so negative where it's bound", "methods_and_checks": ["r²SCAN relaxations, from a learned potential's search, with the other methods as single points on those structures, scaled to their own lattices. They're at 0 K, with one guest in a small periodic cell. In our tests on 14 cases in metals, twice the area moved the lowest segregation energy by 0.04 eV on average (6% of the mean size, and at most 0.20 eV), and the change in the work of separation by 0.05 eV on average (5% of the mean size, and at most 0.39 eV). Harder searches on other potentials found a form over 0.05 eV lower, in the bulk or at the boundary, in none of 40 random cases, and on the faces in 1 of 40. This sort missed its lab check, of segregation energies in metals. Differences between guests' enthalpies in one metal were off by 0.43 eV, or 139% of their measured size. The median of three of our higher-energy boundaries stood for a polycrystal. Ours is the lowest site's energy at 0 K, while a measurement is made hot, and averages over many sites."], "members": [{"member": "Cu", "r²SCAN": -1.12, "PBEsol": -1.06, "RPBE": -0.97}, {"member": "Rh", "r²SCAN": -1.38, "PBEsol": -1.39, "RPBE": -1.18}, {"member": "Ir", "r²SCAN": -1.41, "PBEsol": -1.43, "RPBE": -1.34}, {"member": "Au", "r²SCAN": -0.34, "PBEsol": -0.46, "RPBE": -0.34}], "agreement": {"margin": 0.05, "all methods": {"on_each_member's_sign": {"agree": 4, "disagree": 0}, "on_each_pair's_order": {"agree": 5, "disagree": 0, "too_close_to_tell": 1}}, "PBEsol against r²SCAN": {"on_each_member's_sign": {"agree": 4, "disagree": 0}, "on_each_pair's_order": {"agree": 5, "disagree": 0, "too_close_to_tell": 1}, "mean_difference": -0.0225, "mean_absolute_difference_as_percent_of_the_mean_size": 4.9, "mean_absolute_difference_in_changes_between_members_as_percent_of_their_mean_size": 15.9}, "RPBE against r²SCAN": {"on_each_member's_sign": {"agree": 4, "disagree": 0}, "on_each_pair's_order": {"agree": 5, "disagree": 0, "too_close_to_tell": 1}, "mean_difference": 0.105, "mean_absolute_difference_as_percent_of_the_mean_size": 9.9, "mean_absolute_difference_in_changes_between_members_as_percent_of_their_mean_size": 19.6}}}, {"quantity": "change in the ideal work of separation, in eV for each guest, when the boundary is parted into two free faces, with the guest in its lowest form on or just under either face", "methods_and_checks": ["r²SCAN relaxations, from a learned potential's search, with the other methods as single points on those structures, scaled to their own lattices. They're at 0 K, with one guest in a small periodic cell. In our tests on 14 cases in metals, twice the area moved the lowest segregation energy by 0.04 eV on average (6% of the mean size, and at most 0.20 eV), and the change in the work of separation by 0.05 eV on average (5% of the mean size, and at most 0.39 eV). Harder searches on other potentials found a form over 0.05 eV lower, in the bulk or at the boundary, in none of 40 random cases, and on the faces in 1 of 40. This sort passed its lab check, of the sign of a guest's effect on cohesion in metals. Most of those measurements are loose, and the size of the change is unchecked."], "members": [{"member": "Cu", "r²SCAN": -1.6, "PBEsol": -1.72, "RPBE": -1.52}, {"member": "Rh", "note": "In r²SCAN, on the faces, the cell without the guest is magnetic, which may be an artefact.", "r²SCAN": -2.8, "PBEsol": -3.07, "RPBE": -2.95}, {"member": "Ir", "note": "A form on the faces that relaxed about 0.2 eV lower isn't counted, since in it the guest and another defect lie apart. So its faces are metastable, and the value of a guest that disturbs them is unsure by up to about 0.5 eV.", "r²SCAN": -3.74, "PBEsol": -3.91, "RPBE": -3.83}, {"member": "Au", "r²SCAN": -0.8, "PBEsol": -1.01, "RPBE": -0.87}], "agreement": {"margin": 0.05, "all methods": {"on_each_member's_sign": {"agree": 4, "disagree": 0}, "on_each_pair's_order": {"agree": 6, "disagree": 0}}, "PBEsol against r²SCAN": {"on_each_member's_sign": {"agree": 4, "disagree": 0}, "on_each_pair's_order": {"agree": 6, "disagree": 0}, "mean_difference": -0.192, "mean_absolute_difference_as_percent_of_the_mean_size": 8.6, "mean_absolute_difference_in_changes_between_members_as_percent_of_their_mean_size": 4.9}, "RPBE against r²SCAN": {"on_each_member's_sign": {"agree": 4, "disagree": 0}, "on_each_pair's_order": {"agree": 6, "disagree": 0}, "mean_difference": -0.0575, "mean_absolute_difference_as_percent_of_the_mean_size": 4.4, "mean_absolute_difference_in_changes_between_members_as_percent_of_their_mean_size": 7.1}}}]}